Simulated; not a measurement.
{"property": "local vibrational modes of a defect", "host": "α-quartz SiO₂", "formula": "SiO2", "defect": "S on a site of O paired with an interstitial H", "symbol": "S_O–H_i", "charge": "-1", "space_group_of_the_host": "P3_221", "series": ["Local modes of an interstitial H paired with another defect, in α-quartz SiO₂", "Local modes of S_O–H_i in α-quartz SiO₂, by charge", "Local modes of S_O–H_i(-1) across hosts"], "method": "Every value is calculated by DFT, and not measured, in the plane-wave PAW program VASP 6.6.1, and is in the meta-GGA r²SCAN unless it's under another method's name. The cell has 72 sites, on the lattice of r²SCAN in our DFT code, with one mean-value k-point, a cutoff of 500 eV and the PAW files H_GW, O_GW_new, S_GW and Si. Its charge has a uniform background, and its forces no correction for that. Each run began with a rough one in PBEsol, from neutral atoms, whose mismatch in charge can set off a BRMIX warning there. The form and spin that it starts from were the lowest at this charge in HSE06, in a search of many sites, shapes and spins in our DFT code, on an earlier build, in which this charge is stable for some Fermi levels. That leaves out states whose carrier spreads into the host's bands. Such a search misses a lower form in about 4% of cases. r²SCAN relaxed that start, and moved the light atom (H#1) by ±0.02 Å along three axes. The other force constants began as the perfect supercell's in r²SCAN, with guessed springs for new bonds. Those that a local mode needs were then calculated, by further moves along it, until at least 95% of it lay along calculated moves. That analysis is by our own code. To compare methods, the screened hybrid HSE06 and the GGAs PBEsol and RPBE were each set to relax the defect in that cell, and to move it there along the highest of those modes, up to three (only the highest of a degenerate set), allowing for a small change in their shape. All keep that one lattice. Each method's own would change its values. A stretch's anharmonic levels solve Schrödinger's equation on r²SCAN's curve along that mode alone. That leaves out its coupling to bends, rotation and the neighbours' own motion, which matters most for H between two atoms or in a strong hydrogen bond. There is no dispersion term, spin–orbit coupling, temperature or zero-point expansion of the lattice.", "lab_check": "For modes of H, r²SCAN passed a check against 43 measured lines, mostly stretches, in Si, Ge, III–V and II–VI compounds and oxides. Taking the anharmonic fundamental where one is given, it was 3.3% off on average and 12% at worst, and its changes between defects in one host were 15% off, with the right sign in all 61 that were over 3%. Ten of those stretches have only a harmonic value, which was 5% too high on average. With the same anharmonic shifts, HSE06 was about 4% off (mostly too high), PBEsol 6% (mostly too low) and RPBE 3%. Over both H and heavier atoms, 45 isotope shifts were 4.6% off. Most of the measured lines were read in abstracts, reviews and tables, and no mode in a gap of the host's bands was among them.", "known_error": "In 95 defects in oxides, nitrides and other crystals with wide gaps, a cell of about twice this size changed local modes by 0.5% on average and 2.6% at most, but for one that relaxed otherwise. A 2×2×2 k-mesh changed those of about 120 defects by 0.2% on average and 3% at most. Harder PAW files at 950 eV changed 115 defects' modes by 0.5% on average and 7% at most. Moving every atom changed three defects' by at most 0.2%. A mode near a band's edge can count as local in one cell and not in another, and one can be missed if it's weakly localised, above all in a gap, or if it lies mostly on a displaced neighbour. Under 1,000 cm⁻¹ HSE06's values, which come from its forces, are now and then rough. ", "definitions": "A local mode here lies outside the perfect crystal's phonon bands (over 1% above their top, or in a gap and 2.5% clear of them), and has at least 30% of its kinetic energy on the light atoms and their neighbours. The defect's other atoms may have modes of their own, which are given apart, and only where they were calculated and lie over 2% above the bands. The point group is that of the atoms within about 3 Å of the defect, to 0.05 Å. Modes that it makes degenerate are given as one, at their mean, since the cell's shape and its k-points can split them, and can lower the point group too. Wavenumbers are harmonic unless they're called anharmonic, and are for each element's commonest isotope. Whether a mode shows in infrared absorption or Raman scattering isn't calculated. A light atom's force constants and own wavenumbers are with every other atom held, along its three principal axes, and aren't lines of a spectrum. Its quartiles are those of the wavenumbers among which its kinetic energy along that axis is shared once all atoms move. Inside the host's bands these are rough, since they rest mostly on the perfect crystal's force constants, and are no sharp lines. A small v is a vacancy.", "structure_in_r²SCAN": {"shape": "One S lies 0.49 Å from a 2-fold site of O, with 2 Si at 2.02 to 2.41 Å. One H lies between the sites, with 1 Si at 1.48 Å. Those two atoms are 3.89 Å apart.", "point_group": "C1", "atoms_Å": {"H#1": "0.000 0.000 0.000", "Si#2": "1.311 -0.425 -0.544", "S#3": "3.440 -1.285 -1.281"}, "largest_force_left_eV/Å": 0.008}, "electrons_in_r²SCAN": {"net_spin_μB": 0, "least_gap_within_one_spin_at_the_k_point_eV": 4.69, "energies_of_other_net_spins_above_it_unrelaxed_eV": {"2 μB": 5.37}}, "top_of_the_host's_phonon_bands_in_r²SCAN": "1226 cm⁻¹, from the force constants of a perfect cell of 144 sites. Those lack the long-range field of the longest longitudinal optical waves, which may lie higher, or in a gap. Without that field a gap among the optical bands can also close, and a mode in it then isn't listed.", "local_modes": [{"r²SCAN_wavenumber_cm⁻¹": 2234, "degeneracy": 1, "lies": "82% above the host's phonon bands", "motion": "It mainly stretches Si#2–H#1.", "shares_of_its_kinetic_energy": {"H#1": 0.97, "Si#2": 0.02}, "moves_for_a_longest_of_1": {"H#1": "-0.89 0.28 0.36"}, "changes_of_bonds_with_those_moves": {"H#1–Si#2": 1.03}, "direction_of_H#1's_move": "69° from the c axis", "isotopes_in_r²SCAN": [{"change": "D in place of H at H#1", "wavenumber_cm⁻¹": 1602, "shift_cm⁻¹": -632.6, "ratio_of_H's_to_D's": 1.395}, {"change": "³⁰Si in place of ²⁸Si at Si#2", "wavenumber_cm⁻¹": 2233, "shift_cm⁻¹": -1.7}], "anharmonic_in_r²SCAN": {"fundamental_cm⁻¹": 2179, "change_from_the_harmonic_%": -2.5, "first_overtone_cm⁻¹": 4305, "fundamental_with_D_cm⁻¹": 1573, "ratio_of_H's_to_D's": 1.385, "change_in_Si#2–H#1_in_Å_and_energy_in_eV": ["-0.316 1.470", "-0.158 0.284", "0.000 0.000", "0.158 0.181", "0.316 0.596", "0.474 1.128"]}, "by_method_cm⁻¹": {"r²SCAN": 2234, "HSE06": 2235, "PBEsol": 2124, "RPBE": 2187, "r²SCAN with harder PAW files at 950 eV": 2242}, "methods'_range_as_%_of_their_mean": 5.1}], "light_atoms_in_r²SCAN": [{"atom": "H#1", "neighbours_Å": {"Si#2": 1.482}, "principal_axes": [{"axis": "-0.89 0.28 0.36", "force_constant_eV/Å²": 18.0, "own_wavenumber_cm⁻¹": 2206, "quartiles_cm⁻¹": [2230, 2230, 2230]}, {"axis": "0.44 0.32 0.84", "force_constant_eV/Å²": 4.7, "own_wavenumber_cm⁻¹": 1127, "quartiles_cm⁻¹": [1120, 1140, 1200]}, {"axis": "-0.12 -0.91 0.40", "force_constant_eV/Å²": 4.11, "own_wavenumber_cm⁻¹": 1053, "quartiles_cm⁻¹": [1020, 1100, 1100]}], "harmonic_zero_point_energy_saved_by_D_meV": 78}], "bonds_by_method_Å": {"H#1–Si#2": {"r²SCAN": 1.482, "HSE06": 1.483, "PBEsol": 1.502, "RPBE": 1.487, "r²SCAN with harder PAW files at 950 eV": 1.482}}, "host_crystal": {"primitive_cell_Å": ["4.9192 0.0000 0.0000", "-2.4596 4.2602 0.0000", "0.0000 0.0000 5.4160"], "supercell_matrices": {"72 sites": [[-1, -2, -1], [1, 2, -1], [2, 0, -1]]}}, "run_times": ["r²SCAN relaxation, force constants and local modes, in VASP, in the small cell (73 atoms): 1,886 s on 16 vCPUs (Intel Xeon).", "HSE06 relaxation and displacements, in VASP, in the small cell (73 atoms): 3,972 s on 16 vCPUs (AMD EPYC).", "PBEsol relaxation and displacements, in VASP, in the small cell (73 atoms): 296 s on 16 vCPUs (Intel Xeon).", "RPBE relaxation and displacements, in VASP, in the small cell (73 atoms): 402 s on 16 vCPUs (AMD EPYC).", "r²SCAN relaxation and displacements, in VASP, in the small cell, with harder PAW files at 950 eV (73 atoms): 6,729 s on 16 vCPUs (Intel Xeon).", "r²SCAN single point at another spin, in VASP, in the small cell (73 atoms): 252 s on 16 vCPUs (Intel Xeon)."]}